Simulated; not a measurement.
{"film": "amorphous Ga–Zn oxide (Ga:Zn = 1:5)", "defect": "one H in an oxygen vacancy", "series": "Single H atoms in oxygen vacancies in amorphous Ga–Zn oxide (Ga:Zn = 1:5), from site to site", "method": "Plane-wave PAW DFT in our DFT code, at the one k-point (¼, ¼, ¼) and at the film's own fixed lattice. r²SCAN found the structures, with the middle of a smooth cutoff at 330 eV in the searches and then at 540 eV. HSE06, DD-PBE0 and HISS are single points at those structures, at 510 eV. DD-PBE0 has 1/ε∞ = 0.288 of exact exchange, by the film's calculated ε∞, and HISS is a double range-separated hybrid. An even number of electrons was relaxed without spin, and then tested for a lower magnetic state in r²SCAN, but in the hybrids only at saddles with a narrow gap. \"HSE06, relaxed\" is no single point, but has each structure converged again in HSE06. At each charge DFT relaxed starting structures about the site, and for a full shell that stayed there a learned potential proposed more. The lowest form at the site was taken, which needn't be the lowest in the cell. Where hops were searched, it then settled, step by step, into any lower minimum that it reaches with its electrons kept, either over less than 0.2 eV or, if that minimum is no hop away, by a way no higher than its lowest hop. Values are for the settled form unless they say otherwise. Only forms with the H on metal were searched, and a hydroxyl beside trapped electrons may lie lower. Further electrons count as the defect's if a metal within 4.2 Å of the H has a good share of them, so their trap may be a new bond beside it. Some starts at −1 moved metals or an O by 1 to 3 Å to make room for one, and how fast such a form arises is unknown. The learned potential followed up only the first round of those starts, and only where that gave a new or lower form. A hop moves an O or H by over 1.5 Å to another site, or changes what an H is bonded to. It keeps any trapped electrons at every minimum and saddle on its way, and in r²SCAN has a barrier back of at least 0.15 eV. Its barrier is r²SCAN's highest saddle over the start, with no zero-point energy or correction for images. Where it has several, those within 0.1 eV of that one were tested too, and some lower ones, as where its prefactor is large. Its rate adds the waiting time over any of them that lengthens the wait by a quarter or more in some method. An untested one may still be the slowest. A rate is along that one way, and counts no time in any minimum but the start. A hop's end may fall further. A single hop may be undone, so these aren't the activation energies of diffusion. Climbing-image nudged elastic bands (NEBs) ran towards the likeliest neighbouring minima. A saddle was sought at each hump, and any that converged was relaxed down both sides, until saddles, or NEBs with no hump, joined the two ends, or a few rounds had run. The lowest hops found are given, with each sort of end in turn. Rates are from harmonic transition-state theory with quantum modes and no thermal expansion, times Skodje and Truhlar's tunnelling factor for a parabolic barrier. A prefactor is one saddle's rate divided by exp(−barrier/kT), so it includes the zero-point energy, which the barrier leaves out. Every method's rate has r²SCAN's prefactor, in which any other mode within 15 cm⁻¹ of zero counts as 15. The modes are the whole cell's, at the lower cutoff. Structures and charges are r²SCAN's. In, Ga and Zn count as bonded to O within 2.65, 2.35 and 2.5 Å, and to H within 2.45, 2.2 and 2.25. A bond to O is broken or made if it passes that by 0.15 Å on both sides. Coordinates are in Å from the O, the vacant site, the H or the middle of two H.", "film's_making": "The film is modelled by 7 cubic, periodic and stoichiometric cells of 150 atoms, with no surface and no hydrogen of their own. A learned potential cooled each from a melt, at 30 K/ps from 1,900 to 700 K, at no pressure. Most compositions were cooled more slowly, but those like this one then tend to crystallise. 1 more of this film's cells was dropped for beginning to crystallise. r²SCAN relaxed the cells to zero pressure, though a cube keeps a shear stress of about 1 GPa, and aged them: it put a vacancy (neutral, and +2) or a proton at each O, or a hydride beside each metal atom, relaxed, undid that and relaxed again, and kept any form that was over 0.04 eV lower with no O–O or metal–metal bond. A wider search can still find lower ones. A sputtered or ALD film isn't made so, and its structure may differ.", "known_errors": "At 34 sites r²SCAN's search was repeated with twice the effort and another seed. Of their 50 lowest barriers, 37 stayed within 0.05 eV. The rest moved by a median of 24%, and three several-fold, mostly as the defect began in another form. At the full cutoff and with opposite finite differences, 12 hops' r²SCAN prefactors moved by 0.08 of a decade (root mean square; 20%), but the harmonic approximation itself wasn't tested. Converged again in cells eight times as large, in r²SCAN at the lower cutoff, 61 barriers moved by 0.10 eV (root mean square; 12% of their mean), and most where the defect rearranges the film widely. Nine more had saddles whose filled level lay over r²SCAN's conduction edge or within 0.3 eV of it, and at least four of those ionised. Even with their electrons kept at the defect, the nine fell by 25% on average (17% in HSE06 at those structures), and two by over 75%. At the same structures, 31 r²SCAN barriers differed in VASP by 0.05 eV (root mean square; 6%). Against the RPA at the same structures, 36 barriers of defects with H were on average 12% lower in r²SCAN, and 7 to 8% in HSE06 and DD-PBE0, while HISS's scattered by 12%. For 24 of bare vacancies, the root mean square difference was 5% in HSE06 and DD-PBE0, 10% in r²SCAN and 14% in HISS.", "lab_check": "We found no measured barrier or rate that is known to be this defect's, so these values are unchecked. Models of films' anneals and transistors' drift that were built on like calculations have missed their tests against measurements.", "cell": {"atoms": "Ga12 Zn60 O78", "side_Å": 12.34, "film's_density_g/cm³": 5.27}, "site": "cell 5, site 116 (GaZn3), an O that was chosen at random, apart from its cell's others", "charges": [{"charge": "+1", "start": {"vacant_O_site_in_the_perfect_film": {"its_metals_(and_how_many_O_each_has)": "Ga at 1.87 Å (4 O), Zn at 2.02 Å (4 O), Zn at 2.03 Å (4 O), Zn at 2.12 Å (5 O)", "Bader_charge_e": -1.31, "electron's_potential_energy_over_the_mean_at_O_eV": -0.05}, "hydrogen_is": "H on metal", "hydrogen": [{"nearest_O_Å": 2.649, "its_metals": "Zn at 1.68 Å (3 O), Zn at 1.90 Å (3 O), Zn at 2.09 Å (4 O)", "Bader_charge_e": -0.47}]}, "search": "54 relaxations at neighbouring places, 28 NEBs and 32 saddles", "hops": [{"hop": "H moves among the metals", "saddles_on_the_way": 1, "H_moves_Å": [2.82], "film's_change": {"furthest_move": "Zn by 0.86 Å", "move_over_0.5_Å": "3 Zn", "bonds_made": "1 Zn–O"}, "saddle": {"its_unstable_mode_moves_most": "H", "hydrogen": [{"nearest_O_Å": 2.465, "its_metals": "Zn at 1.95 Å (3 O), Zn at 1.97 Å (4 O), Zn at 2.20 Å (3 O)", "Bader_charge_e": -0.49}], "atoms_within_3.5_Å_of_the_moving_H_xyz": "H 0.00 0.00 0.00; Zn -0.12 -1.74 0.88; Zn -0.94 -0.33 -1.71; Zn 1.66 0.11 -1.44; O -0.30 -2.25 -0.95; O 1.40 -1.27 1.98; Zn 1.64 0.69 2.17; O -2.29 1.03 -1.24; Zn -2.44 1.47 0.55; O 0.46 0.22 -2.92; O 1.22 2.51 1.48; O -1.54 1.77 2.13; Zn 0.92 3.01 -0.41; O 2.70 -1.42 -1.00; O 2.52 1.77 -0.99", "imaginary_wavenumber_cm⁻¹": 231}, "end": {"hydrogen_is": "H on metal", "hydrogen": [{"nearest_O_Å": 2.629, "its_metals": "Zn at 1.72 Å (3 O), Zn at 1.85 Å (4 O)", "Bader_charge_e": -0.46}]}, "end_over_the_start_eV": {"r²SCAN": 0.81, "HSE06": 0.86, "DD-PBE0": 0.86, "HISS": 0.91, "HSE06, relaxed": 0.85}, "barrier_eV": {"r²SCAN": 1.01, "HSE06": 1.03, "DD-PBE0": 1.03, "HISS": 1.09, "HSE06, relaxed": 1.02}, "barrier's_range_across_methods": {"eV": 0.08, "percent_of_their_mean": 8}, "zero-point_change_eV": -0.04, "rates": {"100 °C": {"prefactor_THz": 2.3, "log10_of_the_rate_per_second": {"r²SCAN": -1.2, "HSE06": -1.5, "DD-PBE0": -1.5, "HISS": -2.3, "HSE06, relaxed": -1.5}, "range_in_decades": 1.1, "H's_rate_over_D's": 1.5}, "250 °C": {"prefactor_THz": 1.8, "log10_of_the_rate_per_second": {"r²SCAN": 2.6, "HSE06": 2.4, "DD-PBE0": 2.4, "HISS": 1.8, "HSE06, relaxed": 2.4}, "range_in_decades": 0.8, "H's_rate_over_D's": 1.4}, "400 °C": {"prefactor_THz": 1.6, "log10_of_the_rate_per_second": {"r²SCAN": 4.7, "HSE06": 4.5, "DD-PBE0": 4.5, "HISS": 4.0, "HSE06, relaxed": 4.5}, "range_in_decades": 0.6, "H's_rate_over_D's": 1.3}}}, {"hop": "from H on metal to a hydroxyl", "saddles_on_the_way": 2, "H_moves_Å": [2.36], "film's_change": {"furthest_move": "Ga by 1.63 Å", "move_over_0.5_Å": "1 Ga, 9 Zn and 4 O", "bonds_broken": "1 Ga–O and 3 Zn–O", "bonds_made": "5 Zn–O"}, "saddle": {"its_unstable_mode_moves_most": "H", "hydrogen": [{"nearest_O_Å": 1.364, "next_O_Å": 2.6, "between_those_O_Å": 3.14, "nearest_O's_metals": "Zn at 2.07 Å (4 O), Zn at 2.11 Å (4 O), Zn at 2.12 Å (4 O), Zn at 2.12 Å (4 O)", "its_metals": "Ga at 1.83 Å (3 O), Zn at 2.10 Å (4 O)", "Bader_charge_e": 0.02}], "atoms_within_3.5_Å_of_the_moving_H_xyz": "H 0.00 0.00 0.00; O -0.59 0.66 1.04; Ga 0.47 -1.64 -0.66; Zn 1.50 1.02 1.06; Zn -1.94 -0.97 0.97; O -0.72 -2.44 0.56; Zn 0.70 1.86 -1.73; Zn -1.33 2.48 0.40; O 1.36 2.53 -0.12; O -1.21 2.30 -1.58; O -2.89 -0.59 -0.80; O 2.65 -0.35 1.78; Zn -0.47 0.93 3.13; Zn -2.54 0.92 -1.95; O -0.31 -2.43 -2.27; O 2.03 -2.64 -0.51", "imaginary_wavenumber_cm⁻¹": 1293}, "end": {"hydrogen_is": "a hydroxyl", "hydrogen": [{"nearest_O_Å": 0.972, "next_O_Å": 2.63, "between_those_O_Å": 3.1, "nearest_O's_metals": "Zn at 2.04 Å (4 O), Zn at 2.11 Å (4 O), Zn at 2.22 Å (5 O)", "Bader_charge_e": 0.51}], "trapped_electrons": {"of_the_highest_filled_level": "Ga with 3 O has 17% (and gains 0.75 e), Zn with 3 O has 14% (and gains 0.38 e)", "closest_of_those_metals": "Ga–Zn at 2.74 Å, against 3.68 in the perfect film"}}, "end_over_the_start_eV": {"r²SCAN": 0.98, "HSE06": 0.94, "DD-PBE0": 0.98, "HISS": 1.16, "HSE06, relaxed": 0.94}, "barrier_eV": {"r²SCAN": 1.76, "HSE06": 1.79, "DD-PBE0": 1.84, "HISS": 2.01, "HSE06, relaxed": 1.79}, "barrier's_range_across_methods": {"eV": 0.25, "percent_of_their_mean": 14}, "zero-point_change_eV": -0.05, "rates": {"100 °C": {"prefactor_THz": 63.0, "log10_of_the_rate_per_second": {"r²SCAN": -10.0, "HSE06": -10.4, "DD-PBE0": -11.0, "HISS": -13.4, "HSE06, relaxed": -10.4}, "range_in_decades": 3.4, "H's_rate_over_D's": 3.6}, "250 °C": {"prefactor_THz": 24.0, "log10_of_the_rate_per_second": {"r²SCAN": -3.6, "HSE06": -3.9, "DD-PBE0": -4.3, "HISS": -6.0, "HSE06, relaxed": -3.9}, "range_in_decades": 2.4, "H's_rate_over_D's": 2.0}, "400 °C": {"prefactor_THz": 17.0, "log10_of_the_rate_per_second": {"r²SCAN": 0.0, "HSE06": -0.2, "DD-PBE0": -0.5, "HISS": -1.8, "HSE06, relaxed": -0.2}, "range_in_decades": 1.9, "H's_rate_over_D's": 1.7}}}, {"hop": "from H on metal to a hydroxyl", "saddles_on_the_way": 1, "H_moves_Å": [3.01], "film's_change": {"furthest_move": "Zn by 1.45 Å", "move_over_0.5_Å": "2 Zn and 1 O", "bonds_broken": "2 Zn–O", "bonds_made": "4 Zn–O"}, "saddle": {"its_unstable_mode_moves_most": "H", "hydrogen": [{"nearest_O_Å": 1.309, "next_O_Å": 2.85, "between_those_O_Å": 3.89, "nearest_O's_metals": "Ga at 1.86 Å (4 O), Zn at 2.05 Å (3 O), Zn at 2.07 Å (4 O)", "its_metals": "Zn at 1.83 Å (3 O), Zn at 2.01 Å (3 O), Zn at 2.08 Å (4 O)", "Bader_charge_e": 0.03}], "atoms_within_3.5_Å_of_the_moving_H_xyz": "H 0.00 0.00 0.00; O -0.40 1.13 0.53; Zn -1.54 0.27 -0.95; Zn 0.34 -1.93 -0.42; Zn -0.86 -0.39 1.85; Zn 2.63 0.19 0.66; Ga 0.59 2.70 0.57; O 2.24 -1.72 0.39; O 2.21 2.00 -0.11; O -1.23 0.48 -2.81; O 0.43 -1.65 2.60; O -2.80 -0.41 1.92; O 0.64 -2.49 -2.32", "imaginary_wavenumber_cm⁻¹": 1430}, "end": {"hydrogen_is": "a hydroxyl", "hydrogen": [{"nearest_O_Å": 0.978, "next_O_Å": 2.09, "between_those_O_Å": 3.06, "nearest_O's_metals": "Ga at 1.87 Å (4 O), Zn at 2.07 Å (3 O)", "Bader_charge_e": 0.6}], "trapped_electrons": {"of_the_highest_filled_level": "Zn with 3 O has 15% (and gains 0.42 e), Zn with 3 O has 15% (and gains 0.36 e), Zn with 3 O has 14% (and gains 0.43 e)", "closest_of_those_metals": "Zn–Zn at 2.47 Å, against 3.35 in the perfect film"}}, "end_over_the_start_eV": {"r²SCAN": -0.07, "HSE06": -0.03, "DD-PBE0": 0.04, "HISS": 0.25, "HSE06, relaxed": -0.04}, "barrier_eV": {"r²SCAN": 1.8, "HSE06": 1.87, "DD-PBE0": 1.95, "HISS": 2.21, "HSE06, relaxed": 1.87}, "barrier's_range_across_methods": {"eV": 0.41, "percent_of_their_mean": 21}, "zero-point_change_eV": -0.07, "rates": {"100 °C": {"prefactor_THz": 240.0, "log10_of_the_rate_per_second": {"r²SCAN": -10.0, "HSE06": -10.9, "DD-PBE0": -11.9, "HISS": -15.5, "HSE06, relaxed": -10.9}, "range_in_decades": 5.5, "H's_rate_over_D's": 5.4}, "250 °C": {"prefactor_THz": 50.0, "log10_of_the_rate_per_second": {"r²SCAN": -3.7, "HSE06": -4.3, "DD-PBE0": -5.0, "HISS": -7.6, "HSE06, relaxed": -4.3}, "range_in_decades": 3.9, "H's_rate_over_D's": 2.2}, "400 °C": {"prefactor_THz": 32.0, "log10_of_the_rate_per_second": {"r²SCAN": 0.0, "HSE06": -0.5, "DD-PBE0": -1.1, "HISS": -3.1, "HSE06, relaxed": -0.5}, "range_in_decades": 3.1, "H's_rate_over_D's": 1.8}}}]}], "note_on_the_runs": "A run of rough relaxations has up to four, with the time of all and the steps of the longest.", "run_times": ["rough r²SCAN relaxations of a search, in our DFT code, 18 runs (150 atoms): 375 to 1,698 s each on 4 vCPUs (AMD EPYC, Intel Xeon).", "rough r²SCAN bands, with their saddles and descents, in our DFT code, 28 runs (150 atoms): 164 to 7,126 s each on 4 vCPUs (AMD EPYC, Intel Xeon).", "r²SCAN saddle search and single point, in our DFT code, 3 runs (150 atoms): 150 to 215 s each on 8 vCPUs (AMD EPYC, Intel Xeon).", "single points in HSE06, DD-PBE0, HISS, with the search for lower states, in our DFT code, 6 runs (150 atoms): 35 to 50 s each on one H100.", "HSE06 saddle search and single point, in our DFT code, 3 runs (150 atoms): 26 to 27 s each on one H100.", "r²SCAN relaxation and single point, in our DFT code, 3 runs (150 atoms): 127 to 241 s each on 8 vCPUs (AMD EPYC, Intel Xeon).", "HSE06 relaxation and single point, in our DFT code, 3 runs (150 atoms): 21 to 25 s each on one H100.", "the whole cell's rough r²SCAN force constants, by finite differences, in our DFT code, 4 runs (150 atoms): 144 to 184 s each on one H100."]}